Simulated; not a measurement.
{"series": "Pairs of an interstitial H with a defect on a site of Si in SiGe ordered as zinc blende, at the charge 0", "what_changes": "the partner", "about": "These values are gathered from the members' own records, and the series may have further members that aren't given here. A pair of members is compared in the methods that have both. The methods disagree on it if two put it in opposite orders, each by more than any stated margin, and it's otherwise too close to tell if one is within that margin. Signs are counted likewise. A percentage is null where the mean size is within the margin. Agreement between methods doesn't show that they're right.", "quantities": [{"quantity": "the relaxation volume, in Å³", "methods_and_checks": ["Plane-wave PAW DFT, from supercells' stresses, with each method on its own lattice. Against measurements, and as a share of their mean size, HSE06 missed the volumes of 12 dopants in Si, Ge, GaAs and diamond by 20% on average, the pressure shifts of 16 levels in Si, Ge, GaAs and InP by 19%, and the traceless dipoles of 6 defects in Si and diamond by 26%, with every clear sign right. Most of those levels' shifts are largely the band's own. No other host was checked, and so no oxide or nitride."], "members": [{"member": "C on a site of Si", "HSE06": -7.7, "DD-r²SCAN": -7.5, "r²SCAN": -7.5}, {"member": "Ga on a site of Si", "HSE06": 12.8, "DD-r²SCAN": 12.4, "r²SCAN": 12.5}, {"member": "P on a site of Si", "HSE06": 1.4, "DD-r²SCAN": 1.8, "r²SCAN": 1.9}, {"member": "a vacancy of Si", "HSE06": -6.6, "DD-r²SCAN": -5.7, "r²SCAN": -5.7}], "agreement": {"margin": 0.7, "all methods": {"on_each_member's_sign": {"agree": 4, "disagree": 0}, "on_each_pair's_order": {"agree": 6, "disagree": 0}}, "DD-r²SCAN against HSE06": {"on_each_member's_sign": {"agree": 4, "disagree": 0}, "on_each_pair's_order": {"agree": 6, "disagree": 0}, "mean_difference": 0.275, "mean_absolute_difference_as_percent_of_the_mean_size": 6.7, "mean_absolute_difference_in_changes_between_members_as_percent_of_their_mean_size": 5.9}, "r²SCAN against HSE06": {"on_each_member's_sign": {"agree": 4, "disagree": 0}, "on_each_pair's_order": {"agree": 6, "disagree": 0}, "mean_difference": 0.325, "mean_absolute_difference_as_percent_of_the_mean_size": 6.7, "mean_absolute_difference_in_changes_between_members_as_percent_of_their_mean_size": 5.6}}}]}